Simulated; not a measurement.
{"material": "Fm-3m Rh₂P(110) on Fdd2 Sr₃As₄(010)", "family": "metals on semiconductors and insulators", "design": {"substrate": "Sr3As4", "film": "Rh2P", "fit": 1}, "method": "One abrupt interface between two stoichiometric slabs in vacuum, at 0 K, with the film strained to the substrate. Indices are on the axes of each space group's standard setting. Each crystal was relaxed beforehand in r²SCAN+rVV10 in VASP. The learned potential PET-MAD ranked its faces and endings, and with D3 chose the arrangement, and but for magnetic metals and some other magnets set the film's thinning and inner displacements and each slab's far face, which DFT holds as they are. r²SCAN+rVV10 in our DFT code (PAW, 480 eV, dipole correction) relaxed up to 6 Å on each side of the interface, and the same atoms of each slab alone, for up to three pairs of endings. The values are those of the pair with the highest work of separation less the cost of its two cuts, which is the potential's less what the bare slabs gain in DFT. Band edges are those of the unstrained bulk crystals in HSE06, plus any spin–orbit shift from r²SCAN in VASP, lined up by the atoms' potentials in each slab's middle, and followed to the interface along any field there.", "check_against_measurements": {"summary": "The barriers were compared with published measurements on 249 pairs, whatever face was measured and with a pair's two barriers related by its measured gap, and were 0.45 eV off for electrons and 0.53 for holes (root mean square), with the largest misses on wide gaps. Their differences between two substrates under one metal beat predicting none, though for electrons only narrowly without the gaps of over 5 eV, but those between two metals on one substrate didn't: they were 0.44 eV off against 0.38, though 70% of those measured at 0.2 eV or more had the right sign. The works were compared with those of 62 pairs, mostly from liquid drops on ceramics or glass and then raised by 28% (the median by which the solid metals' calculated surface energies exceed their liquids' measured surface tensions), and were 0.76 J/m² too high on average, most of all on nitrides, SiC and diamond, and their differences were worse than predicting none (1.04 against 0.54 J/m²). The dipole is unchecked. Where two metals' barriers were calculated to differ by 0.65 eV or more, the measured difference was typically a third of that, so a ranking of metals is the calculation's, and may not hold in real contacts. The 25 electron barriers that were calculated at 0.6 eV or less, with 1.5 eV or more for holes, were 0.5 eV too low on average. About a fifth of the library was added after this comparison: most of its magnets, ordered alloys and semimetals, every crystal of over 24 atoms, and those with Pr, Nd or a noble gas. Eleven electron barriers with those metals, seven of them Cr's, were then 0.77 eV off, or 0.43 without Cr on BN, which was 2.2 eV too low. Three more were stopped unfinished.", "properties": {"electron barrier": {"bar": "missed, with an error in a change of substrate of 0.63 eV, against a bar of 0.40 and 1.31 for predicting no change", "least_change_taken_as_resolved": "0.65 eV"}, "hole barrier": {"bar": "missed, with an error in a change of substrate of 0.80 eV, against a bar of 0.40 and 1.71 for predicting no change", "least_change_taken_as_resolved": "0.8 eV"}}, "failed": {"a barrier's change between two metals on one substrate": "an error of 0.44 eV, against a bar of 0.40 and 0.38 for predicting no change", "work of separation": "an error in a change of 1.04 J/m², against a bar of 0.45 and 0.54 for predicting no change"}}, "known_limit": "Against measurements of liquid metals on crystals with a gap, this method's works of separation did worse than predicting no change. They are those of ideal, clean faces, and can be many times the measured ones, above all on diamond, SiC and nitrides. Our DFT code often warns that a k-mesh, which is shifted off Γ, lacks the crystal's symmetry. For 107 bulk crystals with that warning, the HSE06 gaps were within 0.1 eV of VASP's. Its effect on the slabs is untested.", "warnings": ["Nothing tests how far the two crystals would react in time, or whether this interface could be grown. Other faces, endings or oxygen contents can give very different values."], "caution": "Some of these results are doubtful; see the notes after them.", "substrate": {"formula": "Sr3As4", "space_group": "Fdd2", "lattice_lengths_A": [14.872, 17.891, 5.984], "face": "(010)", "cells_in_the_ending": 1, "outer_planes_before_relaxing": "SrAs, SrAs₂ at 1.5 Å, SrAs at 2.9 Å", "on_the_relaxed_bare_face": "each element's outermost atom lies at a depth of 0.0 Å for As and 0.0 Å for Sr", "hse06_gap_eV": 1.13, "r2scan_rvv10_gap_without_spin_orbit_coupling_eV": 0.83, "spin_orbit_coupling_included": true, "bare_ionisation_energy_eV": 3.77, "bare_electron_affinity_eV": 2.64}, "film": {"formula": "Rh2P", "space_group": "Fm-3m", "lattice_lengths_A": [5.498, 5.498, 5.498], "face": "(110)", "cells_in_the_ending": 1, "outer_planes_before_relaxing": "Rh₂P, Rh₂P at 1.9 Å", "on_the_relaxed_bare_face": "each element's outermost atom lies at a depth of 0.0 Å for P and 0.0 Å for Rh", "note": "The lattice lengths are the unstrained crystal's, and the bare levels the strained film's.", "bare_work_function_eV": 4.88}, "fit": "4 cells of Rh₂P(110) on 2 of Sr₃As₄(010), with [1-10] along [101], in 89.0 Å² and 142 atoms; the film is strained by +4.4% and −0.3% in the plane and −2.2% along its normal", "values": {"electron_barrier_eV": 0.69, "hole_barrier_eV": 0.44, "work_of_separation_J_per_m2": 1.55, "shortest_distance_across_A": 2.39, "interface_dipole_eV": 1.55}, "standard_errors": {}, "definitions": {"electron_barrier_eV": "The substrate's conduction edge less the Fermi level.", "hole_barrier_eV": "The Fermi level less the substrate's valence edge.", "work_of_separation_J_per_m2": "The energy to part the interface into two relaxed slabs, with the film still strained.", "shortest_distance_across_A": "The shortest distance between an atom of the substrate and one of the film.", "interface_dipole_eV": "How far joining raises the film's levels against the substrate's, from where a common vacuum level puts them."}, "search": ["the learned potential PET-MAD, with D3's dispersion, relaxed 32 placings, and has a work of separation of 1.71 J/m² for this one", "Sr₃As₄ ends, before relaxing and in one cell of its face, in SrAs, SrAs₂ at 1.5 Å, SrAs at 2.9 Å", "Rh₂P ends, before relaxing and in one cell of its face, in Rh₂P, Rh₂P at 1.9 Å"], "other_endings": [], "bonding": "shortest distance across 2.39 Å (P–As, the film's atom first); contacts within 1.17 times their covalent radii and 0.7 Å of both atoms' shortest: P–As 1.1 per nm² at 2.39 Å, Rh–As 10.1 per nm² at 2.41–2.79 Å, Rh–Sr 5.6 per nm² at 2.87–3.29 Å, P–Sr 2.2 per nm² at 3.05–3.45 Å", "structure": {"cell_A": [[2.992, 7.436, 0.0], [-8.975, 7.436, 0.0], [0.0, 0.0, 46.08]], "symbols": "Sr As As Sr As As Sr Sr As As Sr As As Sr Sr As As Sr As As Sr Sr As As Sr As As Sr Sr As As Sr As As Sr Sr As As Sr As As Sr Sr As As Sr As As Sr Sr As As Sr As As Sr Sr As As Sr As As Sr Sr As As Sr As As Sr Rh Rh P Rh Rh P Rh Rh P Rh Rh P Rh Rh P Rh Rh P Rh Rh P Rh Rh P Rh Rh P Rh Rh P Rh Rh P Rh Rh P Rh Rh P Rh Rh P Rh Rh P Rh Rh P Rh Rh P Rh Rh P Rh Rh P Rh Rh P Rh Rh P Rh Rh P Rh Rh P Rh Rh P", "substrate_atoms": 70, "positions_from_the_learned_potential_A": [[1.48, 3.94, 7.13], [-1.53, 4.97, 7.03], [-6.03, 8.73, 8.25], [-5.98, 14.81, 8.6], [-0.03, 6.24, 8.52], [-7.56, 9.88, 9.87], [-4.6, 11.14, 9.94], [-6.16, 7.48, 11.45], [-6.11, 13.56, 11.52], [-4.47, 9.88, 12.89], [-7.47, 11.15, 12.93], [-1.48, 5.0, 12.97], [-6.09, 8.71, 14.36], [2.84, 7.4, 14.41], [-4.64, 11.12, 15.92], [1.39, 4.99, 15.98], [0.01, 1.28, 17.36], [-5.98, 7.44, 17.4], [-5.97, 13.59, 17.44], [-4.6, 9.88, 18.83], [1.35, 3.75, 18.89], [-3.14, 7.47, 20.39], [-0.11, 6.16, 20.45], [-7.47, 9.88, 21.83], [-1.49, 3.72, 21.88], [1.51, 5.0, 21.92], [-0.04, 1.21, 23.32], [-0.29, 7.25, 23.48], [-7.38, 11.2, 24.87], [-1.32, 4.68, 24.92], [-6.65, 8.41, 26.73], [-5.47, 13.72, 27.66], [0.37, 6.72, 27.67], [-6.9, 10.72, 28.36], [-3.96, 9.81, 26.8], [-4.5, 3.94, 7.13], [-4.53, 12.41, 7.03], [-0.05, 8.73, 8.25], [-2.99, 7.37, 8.6], [-6.02, 6.24, 8.52], [-1.58, 9.88, 9.87], [-1.61, 3.7, 9.94], [-0.17, 7.48, 11.45], [-3.12, 6.13, 11.52], [-1.48, 2.44, 12.89], [-4.48, 3.72, 12.93], [-4.47, 12.43, 12.97], [-0.11, 8.71, 14.36], [-3.14, 7.4, 14.41], [-1.65, 3.69, 15.92], [-4.6, 4.99, 15.98], [-2.98, 8.71, 17.36], [0.01, 7.44, 17.4], [-2.98, 6.16, 17.44], [-1.61, 2.44, 18.83], [-1.65, 11.19, 18.89], [2.84, 7.47, 20.39], [-6.09, 6.16, 20.45], [-1.48, 9.88, 21.83], [-4.48, 11.15, 21.88], [-4.47, 5.0, 21.92], [-3.1, 8.76, 23.32], [-6.12, 7.43, 23.37], [-4.34, 3.79, 24.67], [-4.44, 12.3, 24.93], [-1.1, 8.37, 26.33], [-2.82, 5.86, 27.34], [-5.78, 6.15, 26.17], [-0.94, 10.4, 27.67], [-1.11, 2.06, 26.52], [-5.57, 10.03, 39.05], [2.32, 7.24, 39.04], [-6.11, 12.36, 39.04], [1.54, 5.38, 37.18], [-4.79, 11.89, 37.18], [1.0, 7.71, 37.23], [-7.05, 6.31, 35.32], [0.82, 3.53, 35.32], [-6.11, 12.36, 35.31], [1.57, 5.42, 33.41], [-4.78, 11.91, 33.4], [1.02, 7.72, 33.39], [-7.04, 6.35, 31.41], [2.34, 7.28, 31.42], [-6.09, 12.39, 31.51], [1.47, 5.24, 29.7], [-4.82, 11.74, 29.67], [1.11, 7.96, 29.56], [-7.06, 6.31, 39.05], [0.83, 3.53, 39.04], [-7.61, 8.64, 39.04], [0.04, 1.67, 37.18], [-6.28, 8.17, 37.18], [-0.5, 3.99, 37.23], [-5.55, 10.03, 35.32], [2.31, 7.24, 35.32], [-7.6, 8.64, 35.31], [0.05, 1.63, 33.42], [-6.3, 8.14, 33.42], [-0.5, 3.99, 33.46], [-5.58, 9.98, 31.59], [0.82, 3.51, 31.64], [-7.58, 8.64, 31.46], [0.1, 1.85, 29.56], [-6.27, 8.48, 29.34], [-0.58, 4.02, 29.81], [-1.83, 4.45, 39.05], [-2.91, 9.1, 39.04], [-2.37, 6.78, 39.04], [-3.69, 7.24, 37.18], [-1.05, 6.31, 37.18], [-4.24, 9.57, 37.23], [-0.32, 8.17, 35.32], [-4.42, 5.39, 35.32], [-2.37, 6.78, 35.31], [-3.69, 7.22, 33.42], [-1.03, 6.35, 33.42], [-4.24, 9.56, 33.45], [-0.28, 8.21, 31.48], [-2.87, 9.09, 31.61], [-2.38, 6.78, 31.52], [-3.85, 7.26, 29.78], [-1.03, 6.23, 29.71], [-4.17, 9.52, 29.79], [-0.33, 8.17, 39.05], [-4.41, 5.38, 39.04], [-0.87, 10.5, 39.04], [-2.2, 10.96, 37.18], [-2.54, 2.59, 37.18], [-5.73, 5.85, 37.23], [-1.81, 4.45, 35.32], [-2.92, 9.1, 35.32], [-0.87, 10.5, 35.31], [-2.2, 10.96, 33.45], [-2.55, 2.58, 33.44], [-5.75, 5.85, 33.41], [-1.86, 4.47, 31.64], [-4.45, 5.33, 31.56], [-0.88, 10.49, 31.55], [-2.24, 10.92, 29.63], [-2.52, 2.74, 29.61], [-5.7, 5.8, 29.61]], "relaxed_positions_A": [[1.48, 3.94, 7.13], [-1.53, 4.97, 7.03], [-6.03, 8.73, 8.25], [-5.98, 14.81, 8.6], [-0.03, 6.24, 8.52], [-7.56, 9.88, 9.87], [-4.6, 11.14, 9.94], [-6.16, 7.48, 11.45], [-6.11, 13.56, 11.52], [-4.47, 9.88, 12.89], [-7.47, 11.15, 12.93], [-1.48, 5.0, 12.97], [-6.09, 8.71, 14.36], [2.84, 7.4, 14.41], [-4.64, 11.12, 15.92], [1.39, 4.99, 15.98], [0.01, 1.28, 17.36], [-5.98, 7.44, 17.4], [-5.97, 13.59, 17.44], [-4.6, 9.88, 18.83], [1.35, 3.75, 18.89], [-3.14, 7.47, 20.39], [-0.11, 6.16, 20.45], [-7.47, 9.88, 21.83], [-1.49, 3.72, 21.88], [1.51, 5.0, 21.92], [-0.06, 1.21, 23.33], [-0.27, 7.25, 23.46], [-7.4, 11.19, 24.81], [-1.32, 4.67, 24.94], [-6.76, 8.42, 26.8], [-5.5, 13.62, 27.66], [0.4, 6.74, 27.66], [-6.93, 10.71, 28.41], [-4.0, 9.74, 26.76], [-4.5, 3.94, 7.13], [-4.53, 12.41, 7.03], [-0.05, 8.73, 8.25], [-2.99, 7.37, 8.6], [-6.02, 6.24, 8.52], [-1.58, 9.88, 9.87], [-1.61, 3.7, 9.94], [-0.17, 7.48, 11.45], [-3.12, 6.13, 11.52], [-1.48, 2.44, 12.89], [-4.48, 3.72, 12.93], [-4.47, 12.43, 12.97], [-0.11, 8.71, 14.36], [-3.14, 7.4, 14.41], [-1.65, 3.69, 15.92], [-4.6, 4.99, 15.98], [-2.98, 8.71, 17.36], [0.01, 7.44, 17.4], [-2.98, 6.16, 17.44], [-1.61, 2.44, 18.83], [-1.65, 11.19, 18.89], [2.84, 7.47, 20.39], [-6.09, 6.16, 20.45], [-1.48, 9.88, 21.83], [-4.48, 11.15, 21.88], [-4.47, 5.0, 21.92], [-3.1, 8.74, 23.34], [-6.13, 7.4, 23.37], [-4.34, 3.79, 24.66], [-4.43, 12.31, 24.95], [-1.12, 8.3, 26.36], [-2.81, 5.79, 27.4], [-5.79, 6.16, 26.23], [-0.97, 10.37, 27.65], [-1.09, 2.02, 26.49], [-5.55, 10.03, 39.08], [2.35, 7.24, 39.08], [-6.09, 12.36, 39.07], [1.56, 5.39, 37.22], [-4.76, 11.89, 37.22], [1.02, 7.71, 37.27], [-7.03, 6.31, 35.35], [0.84, 3.53, 35.35], [-6.09, 12.36, 35.35], [1.6, 5.42, 33.43], [-4.76, 11.92, 33.41], [1.04, 7.72, 33.42], [-7.0, 6.38, 31.42], [2.35, 7.3, 31.42], [-6.06, 12.41, 31.54], [1.48, 5.23, 29.74], [-4.78, 11.75, 29.71], [1.09, 7.97, 29.59], [-7.04, 6.31, 39.08], [0.85, 3.53, 39.08], [-7.58, 8.64, 39.07], [0.07, 1.67, 37.22], [-6.26, 8.17, 37.22], [-0.48, 3.99, 37.27], [-5.53, 10.03, 35.35], [2.33, 7.24, 35.35], [-7.58, 8.64, 35.35], [0.07, 1.63, 33.45], [-6.29, 8.14, 33.45], [-0.48, 3.99, 33.5], [-5.57, 9.97, 31.61], [0.81, 3.5, 31.65], [-7.59, 8.64, 31.48], [0.13, 1.85, 29.53], [-6.25, 8.46, 29.33], [-0.58, 4.02, 29.83], [-1.81, 4.45, 39.08], [-2.89, 9.1, 39.08], [-2.35, 6.78, 39.07], [-3.67, 7.24, 37.22], [-1.03, 6.31, 37.22], [-4.22, 9.57, 37.27], [-0.3, 8.17, 35.35], [-4.4, 5.39, 35.35], [-2.35, 6.78, 35.35], [-3.66, 7.22, 33.44], [-1.01, 6.36, 33.44], [-4.22, 9.56, 33.48], [-0.26, 8.22, 31.5], [-2.86, 9.1, 31.62], [-2.35, 6.79, 31.54], [-3.84, 7.25, 29.8], [-1.0, 6.24, 29.73], [-4.16, 9.52, 29.8], [-0.31, 8.17, 39.08], [-4.39, 5.39, 39.08], [-0.85, 10.5, 39.07], [-2.18, 10.96, 37.22], [-2.52, 2.59, 37.22], [-5.71, 5.85, 37.27], [-1.79, 4.45, 35.35], [-2.9, 9.1, 35.35], [-0.85, 10.5, 35.35], [-2.17, 10.95, 33.48], [-2.54, 2.59, 33.47], [-5.73, 5.85, 33.44], [-1.84, 4.47, 31.66], [-4.43, 5.33, 31.58], [-0.86, 10.49, 31.55], [-2.22, 10.94, 29.63], [-2.51, 2.76, 29.58], [-5.69, 5.8, 29.63]], "largest_force_eV_per_A": 0.065}, "notes_on_the_results": {"warnings": ["The joined cell has rearranged, moving an atom of Sr in Sr₃As₄ by 2.3 Å, and another search could end elsewhere.", "The crystals have begun to react or mix, and the values include that. These atoms have lost at least half of their shortest bonds to their own crystal, and are bonded to the other: 1 As of Sr₃As₄ (from As to P)."]}, "run_times": ["structure search with the learned potential PET-MAD and D3 (142 atoms): 336 s on 16 vCPUs (AMD EPYC).", "r²SCAN+rVV10 potentials and edges of a bulk crystal in our DFT code (14 atoms): 22 s on 16 vCPUs (AMD EPYC).", "HSE06 band edges of a bulk crystal in our DFT code (14 atoms): 25 s on 16 vCPUs (AMD EPYC).", "r²SCAN+rVV10 relaxation of a slab in our DFT code, 3 runs (70 to 142 atoms): 140 to 436 s each on 16 vCPUs (Intel Xeon).", "r²SCAN+rVV10 single point of a slab in our DFT code (142 atoms): 275 s on 60 vCPUs (Intel Xeon).", "r²SCAN+rVV10 single point of a slab in our DFT code, 2 runs (70 to 72 atoms): 152 to 204 s each on 16 vCPUs (AMD EPYC, Intel Xeon)."]}